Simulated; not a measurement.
{"formula": "Ge(BF4)2", "space_group": "C2", "property": "effective masses", "method": {"name": "r²SCAN+rVV10 without spin–orbit coupling or phonons, as the bare bands' conductivity masses, averaged over each edge's carriers at 300 K", "program": "The DFT code and BoltzTraP2 26.3.1", "known_error": "We have no test on bands as narrow as its holes', whose masses depend strongly on the functional, and whose real carriers often hop as small polarons, while in our tests the electrons' masses of 12 semiconductors were 8% off HSE06's."}, "notes": ["The layers lie in the ab plane.", "A carrier's mass is the harmonic mean over directions.", "The distance to the next band is the least at one k-point, among the states within 0.1 eV of the edge.", "Coordinates of k are in the reciprocal axes of the conventional cell.", "The remaining notes are on the crystal's structure and ground state.", "The gap of a halide in r²SCAN+rVV10 is typically 25 to 35% too narrow, by our tests."], "values": {"electron_mass_mₑ": 1.9, "electron_masses_by_direction_mₑ": {"at 12° from c": 1.6, "along b": 1.7, "at 12° from the normal to the bc plane": 2.7}, "electron_mass_within_layers_mₑ": 1.9, "electron_density_of_states_mass_mₑ": 1.8, "effective_density_of_conduction_states_at_300_K_per_cm3": 6.2e+19, "conduction_bottom_at": "zone-boundary point k = (1, 0, 0)", "distance_to_the_next_conduction_band_eV": 1.08, "hole_mass_mₑ": 5.7, "hole_masses_by_direction_mₑ": {"at 9° from [10−1]": 3.3, "at 16° from [101]": 8.8, "along b": 9.0}, "hole_mass_within_layers_mₑ": 5.7, "hole_density_of_states_mass_mₑ": 11, "effective_density_of_valence_states_at_300_K_per_cm3": 9.5e+20, "valence_top_at": "near k = (1, 0.37, −0.49)", "distance_to_the_next_valence_band_eV": 1.03}, "structure": {"cell": {"a": 9.132, "b": 5.015, "c": 6.019, "beta": 112.21}, "sites": [["Ge", "2a", 0, 0, 0], ["B", "4c", 0.1973, 0.8234, 0.6903], ["F", "4c", 0.1269, 0.3123, 0.1818], ["F", "4c", 0.1367, 0.603, 0.7552], ["F", "4c", 0.1498, 0.0577, 0.7763], ["F", "4c", 0.1666, 0.8443, 0.4509]], "relaxed_in": "r²SCAN+rVV10", "starting_structure": "a guess, made by putting other elements into another crystal's structure, and relaxing or resizing it with learned potentials"}, "ground_state": {"method": "r²SCAN+rVV10", "program": "dft", "energy_above_hull_meV_per_atom": 1, "magnetic_order": "none"}, "run_times": {"this_property": ["r²SCAN+rVV10 single point with band energies, 4 runs (11 atoms, 72 k-points): from 7 s (bands at 114 k-points) to 18 s (bands at 294 k-points) on 16 vCPUs (AMD EPYC), summing to 50 s.", "r²SCAN+rVV10 single point with band energies, 2 runs (11 atoms, 72 k-points): 7 s (bands at 1 k-point) and 14 s (bands at 55 k-points) on 4 vCPUs (AMD EPYC).", "BoltzTraP2, band interpolation and Boltzmann transport (11 atoms, 2 bands, 423 irreducible k-points): 6 s on 4 vCPUs (Intel Xeon).", "Together these used 15 vCPU-minutes."]}}